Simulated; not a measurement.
{"formula": "Y3GeTe2", "space_group": "C2/m", "property": "Bader charges", "method": {"name": "r²SCAN+rVV10, with Bader's analysis of the density", "program": "our DFT code", "known_error": "In our tests on over 100 crystals, our DFT code's and VASP's mean charges of an element differed by 0.01 e in the median, and by about 0.3 e at most, in perchlorates, where our DFT code's match a calculation with all the electrons."}, "notes": ["A Bader charge is not an oxidation state: in a salt it's usually smaller, and in an alloy it also counts how the atoms share the space.", "Our own script averages the atoms' charges, and gives any maximum of the density on a bond between two like atoms of a non-metal or metalloid to those atoms.", "Electrons between the atoms, as in an electride, count as an atom's unless the density has a maximum there.", "The values leave out spin–orbit coupling."], "caution": "The crystal's structure or ground state is in some doubt; see the notes after the results.", "values": {"mean_charges_e": {"Y": 1.71, "Ge": -2.2, "Te": -1.46}, "mean_basin_volumes_Å3": {"Y": 16.8, "Ge": 36.1, "Te": 40.5}}, "structure": {"cell": {"a": 7.407, "b": 12.821, "c": 7.472, "beta": 109.29}, "sites": [["Y", "4i", 0.2793, 0, 0.7772], ["Y", "8j", 0.247, 0.3234, 0.7724], ["Ge", "4g", 0, 0.3322, 0], ["Te", "2a", 0, 0, 0], ["Te", "2d", 0, 0.5, 0.5], ["Te", "4h", 0, 0.16, 0.5]], "relaxed_in": "r²SCAN+rVV10", "starting_structure": "a guess, made by putting other elements into another crystal's structure, and relaxing or resizing it with learned potentials"}, "ground_state": {"method": "r²SCAN+rVV10", "program": "our DFT code", "energy_above_hull_meV_per_atom": 0, "magnetic_order": "none"}, "notes_on_the_results": {"notes": ["The remaining notes are on the crystal's structure and ground state.", "Learned potentials relaxed some other structures of this formula and put them higher, and DFT didn't calculate them, so one may still be lower."]}, "run_times": {"this_property": ["Our DFT code, r²SCAN+rVV10 single point with Bader charges (12 atoms, 256 k-points): 22 s on 16 vCPUs (AMD EPYC)."]}}